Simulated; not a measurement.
{"series": "Adsorption of MoF6 on α-Al₂O₃(0001)", "what_changes": "how the surface is ended", "about": "These values are gathered from the members' own records, and the series may have further members that aren't given here. A pair of members is compared in the methods that have both. The methods disagree on it if two put it in opposite orders, each by more than any stated margin, and it's otherwise too close to tell if one is within that margin. Signs are counted likewise. A percentage is null where the mean size is within the margin. Agreement between methods doesn't show that they're right.", "quantities": [{"quantity": "adsorption energy, in eV", "methods_and_checks": ["Plane-wave PAW DFT, with one adsorbate in a periodic slab's cell. A learned potential proposed the poses, r²SCAN+rVV10 relaxed the best, and the other functionals took its lowest structure, which they relaxed again on metals and left as it was elsewhere, so another form may be lower in them. Each value is for the lowest structure found in which the adsorbate stays whole, counted from the clean slab and the free adsorbate, and is negative for binding. A member that reacted in every start, or in effect in its lowest structure, is missing. Reactions weren't searched for and no barrier was calculated, so a member with no remark on a lower product may be only metastable too. Members can also differ in their cell, as each one's coverage shows, and unlike surfaces in their slab's thickness and in how fully they're ended."], "members": [{"member": "bare α-Al₂O₃(0001)", "note": "0.7 per nm²; Mo bonded to the surface's O at 1.83 Å, with 1 Mo–F bond much stretched, with 1 Al–O bond of the slab opened; the search also met a lower product of a reaction, at -4.06 eV in r²SCAN+rVV10; its class is unchecked against measurements; its own record has a doubt", "r²SCAN+rVV10": -2.32, "rev-vdW-DF2": -2.02, "RPBE-D3": -1.96, "HSE06-D3": -2.11, "ωB97M-V": -2.19}, {"member": "fluorinated α-Al₂O₃(0001), with 15.3 bridging F per nm²", "note": "0.7 per nm²; no bond to the surface; its class is unchecked against measurements", "r²SCAN+rVV10": -0.28, "rev-vdW-DF2": -0.18, "RPBE-D3": -0.23, "HSE06-D3": -0.34, "ωB97M-V": -0.26}, {"member": "hydroxylated α-Al₂O₃(0001), with 15.3 bridging OH per nm²", "note": "0.7 per nm²; Mo bonded to the surface's O at 1.81 Å, hydrogen-bonded, with 1 Al–O and 1 O–H bonds of the slab opened; its class is unchecked against measurements", "r²SCAN+rVV10": -1.47, "rev-vdW-DF2": -1.24, "RPBE-D3": -0.94, "HSE06-D3": -1.39, "ωB97M-V": -1.36}], "agreement": {"margin": 0.05, "all methods": {"on_each_member's_sign": {"agree": 3, "disagree": 0}, "on_each_pair's_order": {"agree": 3, "disagree": 0}}, "rev-vdW-DF2 against r²SCAN+rVV10": {"on_each_member's_sign": {"agree": 3, "disagree": 0}, "on_each_pair's_order": {"agree": 3, "disagree": 0}, "mean_difference": 0.21, "mean_absolute_difference_as_percent_of_the_mean_size": 15.5, "mean_absolute_difference_in_changes_between_members_as_percent_of_their_mean_size": 9.8}, "RPBE-D3 against r²SCAN+rVV10": {"on_each_member's_sign": {"agree": 3, "disagree": 0}, "on_each_pair's_order": {"agree": 3, "disagree": 0}, "mean_difference": 0.313, "mean_absolute_difference_as_percent_of_the_mean_size": 23.1, "mean_absolute_difference_in_changes_between_members_as_percent_of_their_mean_size": 23.5}, "HSE06-D3 against r²SCAN+rVV10": {"on_each_member's_sign": {"agree": 3, "disagree": 0}, "on_each_pair's_order": {"agree": 3, "disagree": 0}, "mean_difference": 0.0767, "mean_absolute_difference_as_percent_of_the_mean_size": 8.6, "mean_absolute_difference_in_changes_between_members_as_percent_of_their_mean_size": 13.2}, "ωB97M-V against r²SCAN+rVV10": {"on_each_member's_sign": {"agree": 3, "disagree": 0}, "on_each_pair's_order": {"agree": 3, "disagree": 0}, "mean_difference": 0.0867, "mean_absolute_difference_as_percent_of_the_mean_size": 6.4, "mean_absolute_difference_in_changes_between_members_as_percent_of_their_mean_size": 5.4}}}]}